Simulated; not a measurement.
{"formula": "K4OsO4", "space_group": "I4/m", "property": "a calculation that gave no result", "of": {"calculation": "magnetocrystalline anisotropy", "settings": {"functional": "r2SCAN", "self-consistent": false}}, "method": {"name": "magnetocrystalline anisotropy, for the crystal as relaxed in r²SCAN", "program": "dft"}, "notes": ["The remaining notes are on the crystal's structure and ground state.", "With spin–orbit coupling a gap in r²SCAN is usually too narrow, so it needn't be nearer the real one than the gap without.", "The magnetic orders were compared without spin–orbit coupling, which is strong on Os, and can change which is lowest.", "r²SCAN can choose the wrong magnetic order, or give one to a crystal that really has none."], "caution": "The crystal's structure or ground state is in some doubt; see the notes after the results.", "structure": {"cell": {"a": 7.76, "c": 5.413}, "sites": [["K", "8h", 0.2062, 0.4105, 0], ["Os", "2a", 0, 0, 0], ["O", "8h", 0.0745, 0.767, 0]], "relaxed_in": "r²SCAN", "starting_structure": "a guess, made by putting other elements into another crystal's structure, and relaxing or resizing it with learned potentials"}, "ground_state": {"method": "r²SCAN", "program": "dft", "energy_above_hull_meV_per_atom": 0, "magnetic_order": "antiferromagnetic"}, "notes_on_the_results": {"notes": ["The anisotropy is not settled, since second variation couldn't be solved, and self-consistent runs alone aren't made for an order of so low a symmetry. The finest k-mesh has 40 points, with a smearing of 0.05 eV.", "The remaining notes are on the crystal's structure and ground state.", "Without a U, the gap in r²SCAN of a compound with moments on an open d shell can be several times too narrow."]}, "run_times": {"this_calculation": ["r²SCAN single point with force-theorem magnetic anisotropy, stopped by an error (18 atoms, 40 k-points, spin-polarised): 66 s on 16 vCPUs (Intel Xeon).", "r²SCAN single point (18 atoms, 40 k-points, spin-polarised): 23 s on 16 vCPUs (Intel Xeon).", "pymatgen, Ewald sums of magnetic dipoles: 1 s on 4 vCPUs (AMD EPYC).", "Together these used 24 vCPU-minutes."]}}